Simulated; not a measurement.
{"formula": "Y3NbO7", "space_group": "P-1", "property": "lattice thermal conductivity", "of": {"temperature_K": 300}, "method": {"name": "harmonic phonons by finite displacements in r²SCAN", "program": "Our DFT code for the forces and phonopy 4.13 for the interpolation, with our own scripts for the force constants and sums", "known_error": "In our tests of r²SCAN, 11 of 136 crystals with a measured structure had an imaginary mode, and in 7 crystals whose lowest mode was at 20i to 73i cm⁻¹, VASP's lay within 9 cm⁻¹ of it."}, "notes": ["Wavevectors q are in the reciprocal axes of the conventional cell.", "The remaining notes are on the crystal's structure and ground state.", "In a wide-gap oxide of Ti, V, Nb, Ta, Mo or W, the gap in r²SCAN is typically 0 to 15% below the measured edge of absorption, by our tests."], "caution": "Some of these results are doubtful; see the notes after them.", "values": {"conductivity_W_per_m_K": null}, "structure": {"cell": {"a": 6.328, "b": 6.446, "c": 7.542, "alpha": 73.21, "beta": 89.73, "gamma": 82.41}, "sites": [["Y", "2i", 0.2639, 0.4577, 0.3912], ["Y", "2i", 0.2634, 0.4631, 0.8838], ["Y", "2i", 0.4546, 0.993, 0.2499], ["Nb", "1a", 0, 0, 0], ["Nb", "1b", 0, 0, 0.5], ["O", "2i", 0.0745, 0.6672, 0.6053], ["O", "2i", 0.0785, 0.6774, 0.0528], ["O", "2i", 0.0877, 0.9574, 0.2617], ["O", "2i", 0.2904, 0.0683, 0.5174], ["O", "2i", 0.2914, 0.0711, 0.9494], ["O", "2i", 0.4427, 0.3476, 0.1649], ["O", "2i", 0.4602, 0.3608, 0.6594]], "relaxed_in": "r²SCAN", "starting_structure": "a guess, made by putting other elements into another crystal's structure, and relaxing or resizing it with learned potentials"}, "ground_state": {"method": "r²SCAN", "program": "our DFT code", "energy_above_hull_meV_per_atom": 7, "magnetic_order": "none"}, "notes_on_the_results": {"notes": ["No conductivity was calculated, since the Boltzmann equation needs every phonon to be real.", "There are imaginary modes at 1 of the 8 wavevectors that were calculated. The lowest calculated mode is 24i cm⁻¹ at q = (1/2, 1/2, 1/2). It has 62% of its kinetic energy on O and 33% on Y. O moves furthest. So the crystal would probably distort at 0 K, unless zero-point motion prevents it. Heat can make such a structure stable, which harmonic phonons can't show."]}, "run_times": {"this_property": ["Our DFT code, r²SCAN single point, 313 runs: from 13 s (22 atoms, 96 k-points) to 70 s (44 atoms, 48 k-points) on 16 vCPUs, summing to 3.0 h.", "Our DFT code, r²SCAN DFPT permittivity and Born charges with their ground state (22 atoms, 36 k-points, further k-points of its own for the field's response): 34 s on 16 vCPUs (AMD EPYC).", "phonopy, phonon spectrum and thermal properties from given force constants (22 atoms): 37 s on 4 vCPUs (Intel Xeon).", "phonopy, phonon density of states from given force constants (22 atoms): 12 s on 4 vCPUs (Intel Xeon).", "Together these used 48 vCPU-hours."]}}